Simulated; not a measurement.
{"series": "180° walls in monolayers of SnS's type, with Ge and X above, Ge and Te below", "what_changes": "the element X", "about": "These values are gathered from the members' own records, and the series may have further members that aren't given here. A pair of members is compared in the methods that have both. The methods disagree on it if two put it in opposite orders, each by more than any stated margin, and it's otherwise too close to tell if one is within that margin. Signs are counted likewise. A percentage is null where the mean size is within the margin. Agreement between methods doesn't show that they're right.", "quantities": [{"quantity": "the lower wall's energy in the wider stripes, in meV/Å", "methods_and_checks": ["Plane-wave PAW DFT in VASP, for free-standing layers with static nuclei, each in its method's own structure. Each layer's type of structure is assumed, and it may never have been made in that form. These walls weren't checked against measurements."], "members": [{"member": "GeTe", "note": "Its own record lists a doubt.", "r²SCAN+rVV10": 84.59}, {"member": "Ge₂STe (Ge and S above, Ge and Te below)", "note": "Its own record lists a doubt.", "r²SCAN+rVV10": 122.36, "PBEsol": 56.35, "LDA": 56.77}]}]}